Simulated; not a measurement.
{"formula": "LaCuSeS", "space_group": "P2_1/c", "property": "band gap", "method": {"name": "HSE06, without phonons or spin–orbit coupling, but for the values that name the coupling", "program": "dft", "known_error": "In our tests on 80 compounds of Cu or Ag, HSE06 missed the measured gap by 0.35 eV on average, and was usually too narrow."}, "values": {"band_gap_eV": 1.64, "gap_type": "direct", "valence_top_at": "Γ", "conduction_bottom_at": "Γ", "least_direct_gap_eV": 1.64, "band_gap_with_spin_orbit_eV": 1.61}, "structure": {"cell": {"a": 6.519, "b": 7.499, "c": 7.166, "beta": 96.47}, "sites": [["La", "4e", 0.1724, 0.0437, 0.2898], ["Cu", "4e", 0.4302, 0.6626, 0.4551], ["Se", "4e", 0.396, 0.1101, 0.7237], ["S", "4e", 0.0935, 0.7267, 0.4999]], "relaxed_in": "r²SCAN", "starting_structure": "a guess, made by putting other elements into another crystal's structure, and relaxing or resizing it with learned potentials"}, "ground_state": {"method": "r²SCAN", "program": "dft", "energy_above_hull_meV_per_atom": 0, "band_gap_eV": 1.12, "magnetic_order": "none"}, "notes_on_the_results": {"notes": ["The gap with spin–orbit coupling is HSE06's, less the 0.03 eV that the coupling takes from the gap in r²SCAN on this structure."]}, "run_times": {"this_property": ["HSE06 single point with band energies (16 atoms, 48 k-points, bands at 1 k-point): 58 s on 16 vCPUs (AMD EPYC).", "r²SCAN+SOC single point with band energies (16 atoms, 36 k-points, with a search for the band edges over many further k-points): 27 s on 16 vCPUs (AMD EPYC).", "Together these used 23 vCPU-minutes.", "Of these, the runs added for a study of the band edges with spin–orbit coupling (methods run: r²SCAN+SOC) used 7.2 vCPU-minutes.", "A calculation may also rest on runs that weren't added for it."]}}